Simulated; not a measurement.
{"series": "The size of Ir on a site of Si in crystals with a gap, at the charge 0", "what_changes": "the host", "about": "These values are gathered from the members' own records, and the series may have further members that aren't given here. A pair of members is compared in the methods that have both. The methods disagree on it if two put it in opposite orders, each by more than any stated margin, and it's otherwise too close to tell if one is within that margin. Signs are counted likewise. A percentage is null where the mean size is within the margin. Agreement between methods doesn't show that they're right.", "quantities": [{"quantity": "the relaxation volume, in Å³", "methods_and_checks": ["Plane-wave PAW DFT, from supercells' stresses, with each method on its own lattice. Against measurements, and as a share of their mean size, HSE06 missed the volumes of 12 dopants in Si, Ge, GaAs and diamond by 20% on average, the pressure shifts of 16 levels in Si, Ge, GaAs and InP by 19%, and the traceless dipoles of 6 defects in Si and diamond by 26%, with every clear sign right. Most of those levels' shifts are largely the band's own. No other host was checked, and so no oxide or nitride."], "members": [{"member": "3C-SiC", "HSE06": 5.8, "DD-r²SCAN": 6.0, "r²SCAN": 6.0}, {"member": "4H-SiC", "HSE06": 5.9, "DD-r²SCAN": 6.1, "r²SCAN": 6.1}, {"member": "SiGe ordered as zinc blende", "HSE06": -0.4, "DD-r²SCAN": -0.2, "r²SCAN": -0.1}, {"member": "silicon", "HSE06": -3.0, "DD-r²SCAN": -2.8, "r²SCAN": -2.8}, {"member": "α-quartz", "note": "This volume may depend on the supercell."}, {"member": "β-Si3N4", "HSE06": 6.1, "DD-r²SCAN": 6.3, "r²SCAN": 6.7}]}]}